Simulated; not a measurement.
{"formula": "Ba3WP4", "space_group": "Pbca", "property": "band gap", "method": {"name": "HSE06, without phonons or spin–orbit coupling, but for the values that name the coupling", "program": "dft", "known_error": "In our tests on 150 semiconductors to which it gave 1 to 4 eV, HSE06 missed the measured gap by 0.3 eV on average, and was up to about 1 eV too narrow in ionic ones."}, "notes": ["The change that spin–orbit coupling makes to the gap is from HSE06 made self-consistent with it.", "Coordinates of k are in the reciprocal axes of the conventional cell."], "values": {"band_gap_eV": 1.4, "gap_type": "direct", "valence_top_at": "Γ", "conduction_bottom_at": "Γ", "least_direct_gap_eV": 1.4, "band_gap_with_spin_orbit_eV": 1.39, "least_direct_gap_with_spin_orbit_eV": 1.39}, "structure": {"cell": {"a": 11.834, "b": 13.58, "c": 12.732}, "sites": [["Ba", "8c", 0.0229, 0.1093, 0.1401], ["Ba", "8c", 0.1349, 0.6562, 0.0206], ["Ba", "8c", 0.1973, 0.102, 0.7185], ["W", "8c", 0.1906, 0.1051, 0.3999], ["P", "8c", 0.054, 0.5047, 0.8473], ["P", "8c", 0.1173, 0.2272, 0.4993], ["P", "8c", 0.1808, 0.5238, 0.5014], ["P", "8c", 0.2187, 0.6706, 0.2574]], "relaxed_in": "r²SCAN+rVV10", "starting_structure": "a guess, made by putting other elements into another crystal's structure, and relaxing or resizing it with learned potentials"}, "ground_state": {"method": "r²SCAN+rVV10", "program": "dft", "energy_above_hull_meV_per_atom": 0, "band_gap_eV": 1.07, "band_gap_with_spin_orbit_eV": 1.06, "magnetic_order": "none"}, "notes_on_the_results": {"notes": ["The conduction bands are as low at a point near k = (0, 0, 0.22), to within 0.01 eV."]}, "run_times": {"this_property": ["HSE06 single point with band energies, 2 runs (64 atoms, 2 k-points): 34 s (bands at 1 k-point) and 94 s (bands at 7 k-points) on 32 vCPUs (Intel Xeon).", "HSE06+SOC single point with band energies (64 atoms, 2 k-points, bands at 1 k-point): 5.0 min on 32 vCPUs (Intel Xeon).", "Together these used 3.8 vCPU-hours."]}}